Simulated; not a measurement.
{"series": "The ideal strength of Cr3Si-type crystals in tension along [1 1 0]", "what_changes": "the crystal", "about": "These values are gathered from the members' own records, and the series may have further members that aren't given here. A pair of members is compared in the methods that have both. The methods disagree on it if two put it in opposite orders, each by more than any stated margin, and it's otherwise too close to tell if one is within that margin. Signs are counted likewise. A percentage is null where the mean size is within the margin. Agreement between methods doesn't show that they're right.", "quantities": [{"quantity": "the peak stress, in GPa", "methods_and_checks": ["The ideal strength is the first peak of the true stress against the engineering strain, along a path that keeps the cell's periodicity and the symmetry that the load leaves. It is an upper bound for a crystal with no defects, and real ones usually fail far below it. Each functional followed its own path in VASP 6.6.1 (a patched build). On the cases calculated so far, the main method missed its check against published measurements, most of them taken from abstracts or at second hand: the limit in tension should be at least the strength of the best whiskers, nanowires and sheets, and was 2.4 times that at the median of 31 axes. But it was over 10% below in 5, mostly fcc metals along [1 1 0], whose measurements are themselves doubtful. Over all, the order was right in 84% of the pairs whose measurements differ by over 30%."], "members": [{"member": "Cr3Si-type Mo3Al", "r2SCAN": 31.7, "PBEsol": 31.5, "RPBE": 28.0}, {"member": "Cr3Si-type Mo3Si", "note": "In r²SCAN the path becomes unstable at about 19.0% strain and 30.9 GPa, which is 96% of its highest stress, by a soft phonon at Γ. Beyond that the crystal would leave this path. It may fail there, or turn into a less symmetric form that carries more, which wasn't followed.", "r2SCAN": 32.1, "PBEsol": 32.5, "RPBE": 28.8}], "agreement": {"margin": 0.2, "all methods": {"on_each_member's_sign": {"agree": 2, "disagree": 0}, "on_each_pair's_order": {"agree": 1, "disagree": 0}}, "PBEsol against r2SCAN": {"on_each_member's_sign": {"agree": 2, "disagree": 0}, "on_each_pair's_order": {"agree": 1, "disagree": 0}, "mean_difference": 0.1, "mean_absolute_difference_as_percent_of_the_mean_size": 0.9, "mean_absolute_difference_in_changes_between_members_as_percent_of_their_mean_size": 150.0}, "RPBE against r2SCAN": {"on_each_member's_sign": {"agree": 2, "disagree": 0}, "on_each_pair's_order": {"agree": 1, "disagree": 0}, "mean_difference": -3.5, "mean_absolute_difference_as_percent_of_the_mean_size": 11.0, "mean_absolute_difference_in_changes_between_members_as_percent_of_their_mean_size": 100.0}}}, {"quantity": "the strain at the peak, in per cent", "methods_and_checks": ["The ideal strength is the first peak of the true stress against the engineering strain, along a path that keeps the cell's periodicity and the symmetry that the load leaves. It is an upper bound for a crystal with no defects, and real ones usually fail far below it. Each functional followed its own path in VASP 6.6.1 (a patched build). On the cases calculated so far, the main method missed its check against published measurements, most of them taken from abstracts or at second hand: the limit in tension should be at least the strength of the best whiskers, nanowires and sheets, and was 2.4 times that at the median of 31 axes. But it was over 10% below in 5, mostly fcc metals along [1 1 0], whose measurements are themselves doubtful. Over all, the order was right in 84% of the pairs whose measurements differ by over 30%."], "members": [{"member": "Cr3Si-type Mo3Al", "r2SCAN": 22.5, "PBEsol": 22.5, "RPBE": 22.5}, {"member": "Cr3Si-type Mo3Si", "note": "In r²SCAN the path becomes unstable at about 19.0% strain and 30.9 GPa, which is 96% of its highest stress, by a soft phonon at Γ. Beyond that the crystal would leave this path. It may fail there, or turn into a less symmetric form that carries more, which wasn't followed.", "r2SCAN": 25.0, "PBEsol": 25.0, "RPBE": 25.0}], "agreement": {"margin": 2.0, "all methods": {"on_each_member's_sign": {"agree": 2, "disagree": 0}, "on_each_pair's_order": {"agree": 1, "disagree": 0}}, "PBEsol against r2SCAN": {"on_each_member's_sign": {"agree": 2, "disagree": 0}, "on_each_pair's_order": {"agree": 1, "disagree": 0}, "mean_difference": 0.0, "mean_absolute_difference_as_percent_of_the_mean_size": 0.0, "mean_absolute_difference_in_changes_between_members_as_percent_of_their_mean_size": 0.0}, "RPBE against r2SCAN": {"on_each_member's_sign": {"agree": 2, "disagree": 0}, "on_each_pair's_order": {"agree": 1, "disagree": 0}, "mean_difference": 0.0, "mean_absolute_difference_as_percent_of_the_mean_size": 0.0, "mean_absolute_difference_in_changes_between_members_as_percent_of_their_mean_size": 0.0}}}]}